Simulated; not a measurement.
{"title": "Electromigration barriers: the Zr vacancy in Zr3Al", "crystal": {"formula": "Zr3Al", "structure": "L12", "space group": "Pm-3m (221)", "r²SCAN conventional cell's edges in Å, and its angles": [4.377, 4.377, 4.377, 90.0, 90.0, 90.0]}, "method": "Plane-wave PAW DFT in our DFT code, in a periodic cell of 108 sites, at the perfect crystal's lattice at 0 K, with no spin–orbit coupling or zero-point energy. The learned potential PET-MAD proposed the starting structures, and gives none of the values. Structures and vibrations are r²SCAN's, without spin, with 0.25 eV of Gaussian smearing and k-points about 0.24 Å⁻¹ apart. Energies are single points on an interpolated mesh that is three times as fine, extrapolated from 0.15 eV of smearing to none, each with a search for lower electronic and magnetic states at 0.34 Å⁻¹. PBEsol and RPBE take those structures, scaled to their own volumes of the crystal. The smooth cutoff's middle is 360 eV in r²SCAN and 360 eV in the others. Each energy is corrected to zero pressure, by r²SCAN's stress and bulk modulus.", "lab_check": "This method missed its lab check. The main method differed from the measured values of 12 energies of vacancies' formation and migration by 12% on average; 5 elements' activation energies of self-diffusion by 3% on average; 5 elements' diffusion coefficients at high temperatures by a factor of 6.9 on average (all too low); 7 tracers' activation energies in compounds by 27% on average (5 too high); and 4 tracers' diffusion coefficients in compounds by a factor of 110 on average (all too low). Those are in Al, Co, Cu, Mo, MoSi2, Ni2Si, Ni3Al, NiAl, TiAl and W, and we found no firm value for Ru, Rh or Ir. Only the compounds' tracers were outside our limits. Compounds were taken as exactly stoichiometric, though a slight excess of one element can move their energies by more than these misses.", "our_tests": "In r²SCAN, in five or six crystals of high symmetry, cells of over twice the size moved 24 single defects' formation energies by 2% on average (0.13 eV at most), and 10 vacancies' barriers by 2% (0.08 eV). One of those cells' 9 searches for an interstitial missed its lowest form, by 0.2 eV. Denser k-points moved such energies by under 1% on average, and prefactors by up to threefold. A second search, on another potential, repeated 20 of 20 defects' barriers, and VASP's single points differed on 13 by under 1% on average (0.04 eV at most). A search can still miss a lower form or route. ", "about": "As this defect travels it carries 1 Zr atom the other way. A migration barrier is the highest saddle of the lowest route found on which the defect advances without end, over the lowest form that has the same atoms, which needn't lie on that route. How much it carries depends on its number too, so the activation energy adds its formation energy, with atoms taken from or given to the bulk. That is an effective energy at 300 °C, with the chemical potentials that the bulk's single defects set at the exact composition. Rates are from classical harmonic transition-state theory, with the forms in equilibrium with each other, and are poor for barriers under about 0.15 eV. All methods use r²SCAN's vibrations of all the free atoms, in which any mode under 1.0 THz counts as that, but for a saddle's unstable one. Diffusion is that of a walk on the listed hops. A hop with no prefactor of its own takes that of r²SCAN's limiting one, and a form with no vibrations of its own takes the entropy of r²SCAN's lowest. The walk's count of parallel paths can be threefold off. The temperatures stand for a working chip, an accelerated test and the hottest step in making its wiring, at zero pressure. The current's force isn't calculated here. Lengths are in Å, volumes in Å³, charges in e and moments in μB. Bader charges are rough, and are left out where the program found their basins unstable.", "search": {"about": "The potential tried hops of near atoms of either element into an empty site, and of two in a chain where one alone fell back. The defect had to stay within about 5 Å across, with at most three further misplaced atoms or empty sites. It sought no saddle over 7 eV. r²SCAN screened the likely hops by single points, and refined the lowest routes by climbing-image elastic bands.", "on the potential": {"forms": 5, "elastic bands": 9}, "in r²SCAN": {"single points": 6, "relaxations": 1, "elastic bands": 1}}, "effective formation energy of its lowest form, eV": {"r²SCAN": 2.15, "PBEsol": 2.16, "RPBE": 1.96, "spread": "0.20 eV, or 9% of their mean size"}, "supercell": [[13.1323, 0.0, 0.0], [0.0, 13.1323, 0.0], [0.0, 0.0, 13.1323]], "perfect crystal, in r²SCAN": {"Al": {"mean Bader charge": -1.25, "mean Bader volume": 24.4}, "Zr": {"mean Bader charge": 0.42, "mean Bader volume": 19.8}}, "forms, with energies over each method's lowest": [{"form": 1, "energy, eV": {"r²SCAN": 0.0, "PBEsol": 0.0, "RPBE": 0.0}, "in r²SCAN": {"parts": [{"part": "Zr vacancy", "neighbours": {"Zr": "8 at 3.01", "Al": "4 at 3.15"}, "neighbours in the perfect cell": {"Al": "4 at 3.10", "Zr": "8 at 3.10"}, "neighbours' mean Bader charges": {"Zr": 0.45, "Al": -1.31}}], "structure": {"elements, in order": "Al27Zr80", "positions": [[0.0, -0.0352, -0.0352], [0.0001, -0.0352, 4.4126], [0.0, -0.0136, 8.7549], [0.0001, 4.4126, -0.0352], [0.0, 4.4126, 4.4125], [0.0, 4.391, 8.7548], [0.0, 8.7549, -0.0136], [0.0001, 8.7549, 4.391], [0.0, 8.7549, 8.7548], [4.341, 0.0152, 0.0152], [4.341, 0.0152, 4.3622], [4.3759, 0.0061, 8.7548], [4.341, 4.3622, 0.0151], [4.341, 4.3623, 4.3622], [4.376, 4.3714, 8.7548], [4.376, 8.7549, 0.006], [4.376, 8.7549, 4.3713], [4.3872, 8.7549, 8.7549], [8.7914, 0.0152, 0.0151], [8.7914, 0.0152, 4.3622], [8.7565, 0.0061, 8.7548], [8.7914, 4.3623, 0.0152], [8.7915, 4.3622, 4.3621], [8.7565, 4.3714, 8.7549], [8.7565, 8.7549, 0.006], [8.7564, 8.7549, 4.3714], [8.7452, 8.7549, 8.7548], [2.1094, 2.1887, 0.037], [2.1095, 0.037, 2.1887], [-0.0001, 2.1887, 6.6024], [2.1095, 2.1888, 4.3405], [2.1784, 0.0024, 6.56], [0.0001, 2.1886, 10.9072], [2.1876, 2.1887, 8.7548], [2.1784, 0.0024, 10.9497], [-0.0001, 6.6024, 2.1886], [2.1785, 6.56, 0.0023], [2.1094, 4.3406, 2.1887], [0.0, 6.5926, 6.5926], [2.1785, 6.56, 4.3751], [2.1784, 4.375, 6.5599], [0.0001, 6.5926, 10.9171], [2.2027, 6.5647, 8.7548], [2.1784, 4.375, 10.9497], [0.0001, 10.9072, 2.1887], [2.1784, 10.9497, 0.0025], [2.1876, 8.7547, 2.1887], [0.0001, 10.9172, 6.5926], [2.1784, 10.9497, 4.3748], [2.2027, 8.7549, 6.5646], [-0.0001, 10.9172, 10.9171], [2.2027, 10.9451, 8.7549], [2.2027, 8.755, 10.9451], [4.3543, 2.1888, 2.1887], [6.5663, 2.1887, 0.0039], [6.5663, 0.0039, 2.1887], [4.3489, 2.1887, 6.551], [6.5662, 2.1887, 4.3734], [6.5662, 0.0121, 6.5563], [4.3488, 2.1887, 10.9587], [6.5662, 2.1887, 8.7548], [6.5662, 0.012, 10.9534], [4.3489, 6.551, 2.1887], [6.5663, 6.5563, 0.0121], [6.5661, 4.3735, 2.1887], [4.3822, 6.5565, 6.5565], [6.5663, 6.5563, 4.3653], [6.5663, 4.3654, 6.5563], [4.3821, 6.5565, 10.9532], [6.5662, 6.5557, 8.7548], [6.5662, 4.3655, 10.9534], [4.3489, 10.9587, 2.1887], [6.5662, 10.9534, 0.0118], [6.5663, 8.755, 2.1887], [4.382, 10.9532, 6.5565], [6.5662, 10.9534, 4.3655], [6.5662, 8.7549, 6.5557], [4.3822, 10.9532, 10.9532], [6.5662, 10.954, 8.7548], [6.5662, 8.7549, 10.9539], [8.7781, 2.1887, 2.1887], [11.0228, 2.1887, 0.0368], [11.0228, 0.037, 2.1887], [8.7836, 2.1888, 6.551], [11.023, 2.1887, 4.3404], [10.954, 0.0024, 6.56], [8.7835, 2.1888, 10.9587], [10.9448, 2.1887, 8.7549], [10.954, 0.0025, 10.9497], [8.7836, 6.5511, 2.1887], [10.9539, 6.56, 0.0023], [11.0232, 4.3404, 2.1886], [8.7502, 6.5565, 6.5564], [10.9539, 6.5601, 4.375], [10.954, 4.3751, 6.56], [8.7502, 6.5564, 10.9532], [10.9297, 6.5647, 8.7549], [10.954, 4.375, 10.9497], [8.7835, 10.9588, 2.1887], [10.9541, 10.9498, 0.0025], [10.9448, 8.7549, 2.1887], [8.7502, 10.9532, 6.5565], [10.9541, 10.9497, 4.3749], [10.9297, 8.7549, 6.5646], [8.7504, 10.9532, 10.9531], [10.9297, 10.9451, 8.7548], [10.9297, 8.7548, 10.945]]}}}], "hops, with energies likewise": [{"hop": 1, "from form": 1, "to form": 1, "moves": ["Zr goes 2.93 Å along about ⟨10-1⟩, from Zr's site to Zr's site"], "saddle, eV": {"r²SCAN": 1.06, "PBEsol": 1.03, "RPBE": 1.0}, "r²SCAN Vineyard prefactor from form 1, THz": 35.0}], "directions": {"in any direction": {"the hops in one period of r²SCAN's route, each in some orientation and sense": [1, 1], "limiting hop": {"r²SCAN": 1, "PBEsol": 1, "RPBE": 1}, "migration barrier, eV": {"r²SCAN": 1.06, "PBEsol": 1.03, "RPBE": 1.0, "spread": "0.06 eV, or 6% of their mean size"}, "activation energy, with its formation, eV": {"r²SCAN": 3.21, "PBEsol": 3.19, "RPBE": 2.96, "spread": "0.25 eV, or 8% of their mean size"}, "r²SCAN migration volume": -0.3, "rates": {"r²SCAN unstable mode, i THz": 2.0, "r²SCAN Vineyard prefactor from form 1, in the fixed cell, THz": 35.0, "prefactor with thermal expansion, as used, THz": 33.0, "log10 of the passages over one such saddle each way, per second, over the number of defects in the lowest form": {"100 °C": {"r²SCAN": -0.8, "PBEsol": -0.4, "RPBE": 0.0, "spread": 0.8}, "300 °C": {"r²SCAN": 4.2, "PBEsol": 4.4, "RPBE": 4.7, "spread": 0.5}, "400 °C": {"r²SCAN": 5.6, "PBEsol": 5.8, "RPBE": 6.0, "spread": 0.4}}}, "log10 of the defect's own diffusion coefficient at 300 °C, in cm²/s": {"r²SCAN": -10.7, "PBEsol": -10.5, "RPBE": -10.2}, "limiting saddle, in r²SCAN": {"moving atoms": [{"element": "Zr", "off the straight line": 0.08, "neighbours": {"Al": "2 at 2.80", "Zr": "2 at 2.83, 2 at 3.36, 2 at 3.44"}}], "structure": {"elements, in order": "Al27Zr80", "positions": [[-0.0723, -0.1519, -0.0723], [0.0213, -0.0175, 4.3899], [0.0145, -0.0031, 8.7835], [-0.0723, 4.5295, -0.0723], [0.0212, 4.3948, 4.3899], [0.0144, 4.3805, 8.7835], [-0.0226, 8.7548, -0.0225], [0.0028, 8.7548, 4.4017], [0.0081, 8.7549, 8.7534], [4.3899, -0.0175, 0.0213], [4.3536, 0.0275, 4.3536], [4.3563, 0.0253, 8.794], [4.3898, 4.3948, 0.0212], [4.3538, 4.3501, 4.3538], [4.3563, 4.3521, 8.7939], [4.4018, 8.7548, 0.0028], [4.375, 8.7549, 4.3751], [4.3847, 8.7549, 8.7611], [8.7835, -0.0031, 0.0145], [8.7939, 0.0253, 4.3563], [8.7481, 0.0095, 8.7481], [8.7834, 4.3805, 0.0145], [8.7939, 4.3521, 4.3563], [8.7481, 4.3679, 8.7481], [8.7534, 8.7549, 0.0081], [8.7611, 8.7549, 4.3847], [8.7357, 8.7549, 8.7357], [1.0187, 2.1889, 1.0189], [2.1979, -0.0962, 2.1979], [0.002, 2.1888, 6.6244], [2.1112, 2.1887, 4.2809], [2.1762, 0.0104, 6.5551], [-0.014, 2.1887, 10.9497], [2.1859, 2.1887, 8.7757], [2.149, 0.0891, 11.0694], [-0.024, 6.6278, 2.1853], [2.1853, 6.6278, -0.024], [2.1984, 4.474, 2.1984], [0.0153, 6.5889, 6.6046], [2.1763, 6.561, 4.3708], [2.1762, 4.367, 6.5551], [0.0044, 6.5938, 10.9118], [2.2117, 6.5357, 8.7919], [2.149, 4.2884, 11.0692], [-0.0241, 10.8818, 2.1853], [2.1853, 10.8818, -0.0241], [2.1827, 8.7548, 2.1827], [0.0154, 10.9209, 6.6046], [2.1762, 10.9488, 4.3705], [2.2108, 8.755, 6.5816], [0.0044, 10.916, 10.9119], [2.2117, 10.9741, 8.792], [2.2155, 8.7548, 10.9394], [4.2809, 2.1887, 2.1112], [6.6244, 2.1888, 0.002], [6.5551, 0.0104, 2.1762], [4.3496, 2.1887, 6.5615], [6.5615, 2.1887, 4.3496], [6.5558, 0.021, 6.5558], [4.3226, 2.1886, 11.0344], [6.5434, 2.1887, 8.7799], [6.5582, 0.0161, 10.9681], [4.3707, 6.561, 2.1763], [6.6046, 6.5888, 0.0153], [6.5551, 4.367, 2.1762], [4.3707, 6.5486, 6.5668], [6.5668, 6.5486, 4.3707], [6.5558, 4.3564, 6.5558], [4.3787, 6.5418, 10.9725], [6.5506, 6.5457, 8.7493], [6.5582, 4.3613, 10.9681], [4.3706, 10.9488, 2.1762], [6.6046, 10.9209, 0.0154], [6.5816, 8.7549, 2.2108], [4.3706, 10.9612, 6.5667], [6.5667, 10.9612, 4.3707], [6.5572, 8.7549, 6.5572], [4.3788, 10.9679, 10.9725], [6.5506, 10.9641, 8.7493], [6.5639, 8.7549, 10.9333], [8.7757, 2.1887, 2.1859], [10.9497, 2.1887, -0.0141], [11.0694, 0.089, 2.149], [8.78, 2.1887, 6.5433], [11.0344, 2.1887, 4.3226], [10.9682, 0.0161, 6.5582], [8.78, 2.1887, 10.9545], [10.9545, 2.1887, 8.78], [10.9288, -0.0388, 10.9288], [8.7919, 6.5357, 2.2117], [10.9118, 6.5937, 0.0044], [11.0692, 4.2884, 2.149], [8.7493, 6.5457, 6.5506], [10.9725, 6.5418, 4.3787], [10.9681, 4.3613, 6.5582], [8.7364, 6.5591, 10.9282], [10.9282, 6.5591, 8.7364], [10.9288, 4.4163, 10.9288], [8.792, 10.9741, 2.2117], [10.9119, 10.916, 0.0044], [10.9394, 8.7549, 2.2155], [8.7493, 10.964, 6.5506], [10.9725, 10.9679, 4.3788], [10.9333, 8.7549, 6.5639], [8.7364, 10.9507, 10.9281], [10.9282, 10.9507, 8.7363], [10.9184, 8.755, 10.9184]]}}}}, "for reference, copper's vacancy, calculated alike": {"migration barrier, eV": {"r²SCAN": 0.81, "PBEsol": 0.82, "RPBE": 0.69}, "activation energy, with its formation, eV": {"r²SCAN": 1.96, "PBEsol": 2.07, "RPBE": 1.68}}, "run_times": ["r²SCAN relaxation of the crystal, and its stresses in each functional, in our DFT code (4 atoms): 29 s on 16 vCPUs (AMD EPYC).", "r²SCAN relaxation in our DFT code, 2 runs (107 to 108 atoms): 23 to 118 s each on 16 vCPUs (AMD EPYC).", "r²SCAN single point, with a search for lower electronic states, in our DFT code (108 atoms): 267 s on 16 vCPUs (AMD EPYC).", "PBEsol single point, with a search for lower electronic states, in our DFT code (108 atoms): 132 s on 16 vCPUs (AMD EPYC).", "RPBE single point, with a search for lower electronic states, in our DFT code (108 atoms): 151 s on 16 vCPUs (AMD EPYC).", "r²SCAN vibrations in our DFT code, 4 runs (107 to 108 atoms): 10 to 200 s each on one H200.", "search for forms and paths on a learned potential (107 atoms): 105 s on 16 vCPUs (Intel Xeon).", "r²SCAN single points on proposed structures in our DFT code (107 atoms): 320 s on 16 vCPUs (AMD EPYC).", "r²SCAN climbing-image elastic band in our DFT code (107 atoms): 24 s on one H200.", "r²SCAN single point, with a search for lower electronic states, in our DFT code, 2 runs (107 atoms): 21 to 27 s each on one H200.", "PBEsol single point, with a search for lower electronic states, in our DFT code, 2 runs (107 atoms): 13 to 14 s each on one H200.", "RPBE single point, with a search for lower electronic states, in our DFT code, 2 runs (107 atoms): 12 to 25 s each on one H200."]}